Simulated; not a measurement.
{"formula": "Ba2YCu5S6", "space_group": "C2/m", "property": "band gap", "method": {"name": "HSE06, without phonons or spin–orbit coupling, but for the values that name the coupling", "program": "dft", "known_error": "In our tests on 80 compounds of Cu or Ag, HSE06 missed the measured gap by 0.35 eV on average, and was usually too narrow."}, "notes": ["HSE06's band edges were sought on its k-mesh, at points where the ground state's bands lie at or near their edges, and where its own levels pointed to a narrower gap. So a place that symmetry doesn't fix is usually taken from those bands, and is only rough.", "Coordinates of k are in the reciprocal axes of the conventional cell."], "structure": {"cell": {"a": 13.781, "b": 4.022, "c": 10.189, "beta": 91.82}, "sites": [["Ba", "4i", 0.2597, 0, 0.7712], ["Y", "2a", 0, 0, 0], ["Cu", "2d", 0, 0.5, 0.5], ["Cu", "4i", 0.114, 0, 0.4717], ["Cu", "4i", 0.4697, 0, 0.2486], ["S", "4i", 0.0633, 0, 0.2559], ["S", "4i", 0.3498, 0, 0.427], ["S", "4i", 0.3708, 0, 0.0586]], "relaxed_in": "r²SCAN", "starting_structure": "a guess, made by putting other elements into another crystal's structure, and relaxing or resizing it with learned potentials"}, "values": {"band_gap_eV": 1.83, "gap_type": "indirect", "valence_top_at": "Γ", "conduction_bottom_at": "zone-boundary point k = (1, 0, 0)", "least_direct_gap_eV": 2.07, "least_direct_gap_at": "near k = (0.84, 0, −0.02)", "band_gap_with_spin_orbit_eV": 1.82}, "ground_state": {"method": "r²SCAN", "program": "dft", "energy_above_hull_meV_per_atom": 5, "band_gap_eV": 1.1, "magnetic_order": "none"}, "notes_on_the_results": {"notes": ["The gap with spin–orbit coupling is HSE06's, less the 0.01 eV that the coupling takes from the gap in r²SCAN on this structure."]}, "run_times": {"this_property": ["HSE06 single point with band energies (14 atoms, 60 k-points, bands at 4 k-points): 43 s on 16 vCPUs (AMD EPYC).", "r²SCAN+SOC single point with band energies (14 atoms, 40 k-points, with a search for the band edges over many further k-points): 32 s on 16 vCPUs (AMD EPYC).", "Together these used 20 vCPU-minutes.", "Of these, the runs added for a study of the band edges with spin–orbit coupling (methods run: r²SCAN+SOC) used 8.5 vCPU-minutes.", "A calculation may also rest on runs that weren't added for it."]}}